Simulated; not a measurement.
{"reaction": "Mo(N(CH3)2)4 + AlCl3 → Mo(N(CH3)2)3Cl + Al(N(CH3)2)Cl2", "what": "Exchange of ligands in the gas: N(CH3)2 on Mo changes places with Cl on the Al of AlCl3.", "about": "One reaction of two uncharged molecules in the gas. The first is a precursor for atomic layer or chemical vapour deposition, a fragment of one or the product of its earlier exchanges, and the other a co-reactant, etchant, by-product or radical that it may meet. Such reactions run where doses overlap, and are only analogues of those on a surface. The reaction was listed by rule, so the same pair may react faster in another way, and its molecules may never have been made. Each is taken as a monomer, though some, such as BH3 and many of Al's, dimerise. Formulas show which atoms are joined, and no multiple bonds.", "method": {"program": "PySCF 2.15.1, in Gaussian basis sets with density fitting. Elements beyond Kr have scalar-relativistic core potentials, and lighter ones no relativity.", "search": "The learned potential OrbMol-v2 searched each molecule's shapes, conformers and spins. It sought the path from random guesses with the bonds half made, and by drawing the free molecules together, and followed each saddle down on both sides. Isomers of one complex are taken to interconvert freely.", "structures": "The lowest few forms of each molecule and the lowest path's saddles were relaxed in ωB97X-D3(BJ), in def2-TZVP with def2-SVP on C and H. So were that path's intermediates, and the reactants' complex and the deepest one where the potential binds them by over 34 kJ/mol, in one whole spin. That functional also gave the harmonic vibrations (by finite differences), the dipoles, the Mayer bond orders and the Hirshfeld charges, whose free atoms are spherical, spin-restricted Hartree–Fock ones. A structure that is marked as repeated is ωB97X-V's instead, as are its vibrations.", "energies": "Single points on those structures in def2-TZVPD, with no counterpoise correction. ωB97M-V is the main method, and each molecule has the spin that is lowest in it. Open shells are unrestricted, and so is a singlet saddle, pair's complex or molecule with a partly filled d shell, where ωB97X-D3(BJ) finds that lower. Those states were tested for stability only in that functional, from which the others start. The d⁰ molecules of Cr, Ru and Os were tested too, unless a doubt says otherwise, but are taken as open shells only where all four functionals prefer that by 8 kJ/mol or more, since exact exchange favours it. Other singlet molecules are restricted and untested. r²SCAN has no exact exchange, and usually puts barriers too low. Spin–orbit coupling is left out, but for the levels of free O, OH and halogen atoms, which are from separate first-order PBE0 runs in our DFT code.", "thermal_terms": "Ideal gases at 1 bar, of rigid rotors with unscaled harmonic vibrations, each in one conformer. The entropy of modes under about 100 cm⁻¹ is damped by Grimme's formula. All the methods share these terms.", "rates": "Transition-state theory from the free reactants over each saddle, with Eckart's tunnelling. That is in series with their meeting, as hard spheres 5 Å across, and with the products' parting, by detailed balance with such a meeting (or for a single product, with its falling apart at kT/h). They're forward rates, in the limit of high pressure, with any complex in a steady state. An error of 10 kJ/mol changes one eightfold at 300 °C. The shared entropies' error can be tenfold too, and isn't in the spread."}, "known_errors": ["Against measurements on small molecules, ωB97M-V missed three of our five marks. Its reaction enthalpies are off by 7 kJ/mol on average (8%) in 27 cases with no transition metal, which passed, and by 20 (24%) in 14 with one, which missed. Its 16 rates of abstraction are off threefold on average, which passed. Its 12 other rates are off twentyfold, and their changes between like cases by 106%, which missed. The worst are its only two of transition metals: Ti(NMe2)4 with NH3 is ten million times too slow, for no known reason, and Fe(CO)4 with H2, which changes spin, 20,000 times too fast. Its 20 activation energies are off by 7 kJ/mol (42%), which missed. In that order CCSD(T), which lacks that Ti case, is off by 6%, 16%, elevenfold, eightfold and 21%. Four more cases have no calculated rate. Nearly all the rates are of silanes and germanes, and none is of Mo, W, Ru, Rh or Ir, nor of an exchange between centres, a silylation, an addition to an oxo or a transfer of O.", "In 47 random cases with a rate, most of them small, a separate search from other random starts gave one over ten times higher in 1 (2%), by 300,000 times, and over ten times lower in 2.", "DFT refines only the potential's lowest saddle for a stage, unless that fails. "], "molecules": {"Mo(N(CH3)2)4": {"spin": "singlet", "reacting_bonds": ["Mo–N 1.93 Å, order 0.96"], "charges_e": ["Mo +0.64"], "dipole_D": 0.0, "symmetry_number": 4}, "AlCl3": {"spin": "singlet", "reacting_bonds": ["Al–Cl 2.07 Å, order 1.27"], "charges_e": ["Al +0.54"], "dipole_D": 0.0, "symmetry_number": 6}, "Mo(N(CH3)2)3Cl": {"spin": "singlet", "other_spins_over_it_kJ_mol": {"triplet": {"ωB97M-V": 15.7, "PW6B95-D3(BJ)": 16.7, "PBE0-D3(BJ)": 8.4, "r²SCAN-D4": 3.2}}, "reacting_bonds": ["Mo–Cl 2.31 Å, order 0.95"], "charges_e": ["Mo +0.60"], "dipole_D": 3.88, "symmetry_number": 1}, "Al(N(CH3)2)Cl2": {"spin": "singlet", "reacting_bonds": ["Al–N 1.75 Å, order 1.25"], "charges_e": ["Al +0.55"], "dipole_D": 2.37, "symmetry_number": 2}}, "reaction_enthalpy_at_298_K_kJ_mol": {"ωB97M-V": -14.8, "PW6B95-D3(BJ)": -17.7, "PBE0-D3(BJ)": -13.5, "r²SCAN-D4": -13.9, "range": "4.2 kJ/mol, 28% of their mean size", "signs": "agree"}, "of_which_zero_point_kJ_mol": 3.5, "reaction_entropy_at_298_K_J_mol_K": 24.2, "ωB97M-V_reaction_free_energy_at_1_bar_kJ_mol": {"100 °C": -23.9, "200 °C": -26.3, "300 °C": -28.7, "400 °C": -31.2}, "paths": [{"whole_spin": "singlet", "tries": 88, "path": "The lowest found. A lower one may exist."}], "rates": {"no_saddle": "The methods enter only by the reaction's free energy, so their agreement says nothing of the rate's error.", "°C": [100, 200, 300, 400], "log10_rate_constant_cm3_per_molecule_and_s": {"hard spheres": [-9.6, -9.6, -9.5, -9.5]}, "ωB97M-V_log10_chance_per_collision": [0.0, 0.0, 0.0, 0.0], "ωB97M-V_limited_at_300_°C_by": "the reactants' meeting, so this is only a ceiling, and the need to line up can make the real rate far lower"}, "doubts": ["Some of these results are doubtful; see the notes after them."], "notes_on_the_results": {"doubts": ["A complex mixes spins (⟨S²⟩ is 0.98 in ωB97M-V, for 0), so one determinant describes it poorly, and nothing was projected out.", "A stage of the singlet path has no saddle in DFT, and its rate takes that stage to be no bottleneck.", "At 100 °C and 1 bar a complex's free energy in ωB97M-V is 98 kJ/mol under both the free reactants' and the products'. So once collisions have cooled it the pair can be held there, and the products may come far more slowly than this rate, which counts only free reactants."]}, "run_times": ["search over shapes, conformers and spins, with the learned potential OrbMol-v2, 2 runs (29 to 37 atoms): 168 to 236 s each on 16 vCPUs (AMD EPYC).", "ωB97X-D3(BJ) relaxations and vibrations, and single points in four functionals, in PySCF, 2 runs (29 to 37 atoms): 5,296 to 9,004 s each on 16 vCPUs (AMD EPYC, Intel Xeon).", "search over shapes, conformers and spins, with the learned potential OrbMol-v2, 2 runs (4 to 12 atoms): 13 to 36 s each on 4 vCPUs (AMD EPYC).", "ωB97X-D3(BJ) relaxations and vibrations, and single points in four functionals, in PySCF (4 atoms): 68 s on 4 vCPUs (AMD EPYC).", "ωB97X-D3(BJ) relaxations and vibrations, and single points in four functionals, in PySCF (12 atoms): 352 s on 8 vCPUs (AMD EPYC).", "search for a reaction's path, with the learned potential OrbMol-v2 (41 atoms): 2,019 s on 16 vCPUs (AMD EPYC).", "ωB97X-D3(BJ) single points along a path, and a saddle search from its top, in PySCF (41 atoms): 48,178 s on 32 vCPUs (AMD EPYC).", "ωB97X-D3(BJ) relaxation of a complex, its vibrations, and single points in four functionals, in PySCF, 2 runs (41 atoms): 13,053 to 29,502 s each on 32 vCPUs (AMD EPYC).", "ωB97X-V relaxation of a complex, its vibrations, and single points in four functionals, in PySCF, 2 runs (41 atoms): 23,796 to 54,445 s each on 32 vCPUs (AMD EPYC)."]}